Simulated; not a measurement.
{"property": "nucleation of a metal on a surface: a small cluster, flat against heaped", "metal": "Rh", "atoms": 5, "substrate": "bare cubic TaN(100), distorted", "series": ["Rh clusters on bare cubic TaN(100), distorted, by the number of atoms", "Clusters of 5 atoms on bare cubic TaN(100), distorted, by the metal", "Clusters of 5 Rh atoms, by the substrate"], "slab": "The slab was cut from the bulk crystal, with 3 atomic layers. The lowest is held at the bulk's places. Its cell has 96 atoms. Real cubic TaN has vacancies. This perfect, thin slab distorts, which in r²SCAN+rVV10 lifts one top N in four and lowers the energy by about 0.17 eV for each top Ta. That pattern is this cell's, not a measured one, and another functional or an adsorbate can change it. ", "method": "Plane-wave PAW DFT, with a dipole correction, a 3×3 k-mesh and 0.15 eV of Gaussian smearing, from which the energies are extrapolated to none. PBEsol (cutoff 510 eV) chose the structures. r²SCAN+rVV10 (510 eV) and RPBE (510 eV) relaxed those again wherever they give a value, with no wider search. All are on r²SCAN+rVV10's lattice. In the DFT code each final energy had a search for lower electronic states with collinear spins, which doesn't try every magnetic order. There is no spin–orbit, zero-point or thermal term, and no vibrations were calculated. The free atom is in each method's lowest state, which needn't be the real atom's.", "search": "The learned potentials PET-MAD-S v1.6.0 and PET-OMat-S v1.0.0 (with D3) and a third one relaxed 470 random, grown and altered starts, and any that split or came within 4.3 Å of its periodic image was dropped. PBEsol at 450 eV on a 2×2 k-mesh shifted off Γ began to relax 30 of their low structures, and went on with 9, of which 4 had the full settings. A potential also chose some of the relaxations' steps, but every structure here ends on DFT's own forces (at most 0.06 eV/Å, or 0.08 in the other relaxed methods).", "definitions": "A cluster is heaped if an atom sits on top of others, or stands over 1.2 Å above one and clearly further from the slab, so an upright one counts. Any other is called flat, and can be tilted, puckered or even three-dimensional. Either may be a saddle. One under which a bond of the slab has parted counts apart, as reacted. Reactions, alloying and defects weren't searched for. But for their difference, the energies are of the lower of flat and heaped, and a positive binding is a gain.", "known_errors": "This method missed our own marks against measurements. In r²SCAN+rVV10, dimers' binding on metals had a median error of 47% (0.09 eV; always guessing the measured median gives 34%), too strong in 6 of 14, with the right sign in 10 of 11 changes over 0.1 eV. Lone atoms' binding, nearly all on metals, had a median error of 26% (0.53 eV; always guessing the measured median gives 15%), too strong in 21 of 26, with the right sign in 48 of 62 changes over 0.1 eV. Whether the flat cluster of six is the lower gave the observed wetting in 50 of 59 pairs, and wrongly said 'wets' in 9 and 'does not wet' in 0, while guessing that metals alone are wetted gets 50. No nitride, silica or passivated face was among these. A search of twice the effort from another seed, on 25 random pairs of this sort, ended over 0.1 eV lower for 8 of 129 structures and as much higher for 1 (by at most 1.2 eV, or 11% of that one's binding against free atoms). It found 6 forms that the first hadn't, and missed 3. With a denser mesh (and a metal one layer thicker) or a wider sheet, the binding per atom of 12 clusters of four against free atoms moved by at most 0.09 eV (2%). Heaped less flat moved by at most 0.11 eV (10% of its mean size), but for one case whose new search missed the lowest heap, by 2.0 eV.", "doubts": ["Some of these results are doubtful; see the notes after them."], "energies_eV": {"heaped less flat, for the whole cluster (positive if flat is lower)": {"PBEsol": 0.08}, "binding per atom, against lone adatoms": {"PBEsol": 0.44, "r²SCAN+rVV10": 0.43, "RPBE": 0.49}, "binding of the last atom, against a lone adatom": {"PBEsol": 0.72, "r²SCAN+rVV10": 0.76, "RPBE": 0.84}, "energy per atom over the bulk metal": {"PBEsol": 1.0, "r²SCAN+rVV10": 0.88, "RPBE": 0.65}, "binding per atom, against free atoms": {"PBEsol": 5.68, "r²SCAN+rVV10": 4.91, "RPBE": 4.34}, "binding against two clusters, of 3 and 2 atoms": {"PBEsol": 0.91, "r²SCAN+rVV10": 1.28}}, "agreement_on_the_sign": {"binding per atom, against lone adatoms": "all 3 methods agree"}, "changes_of_form": ["In r²SCAN+rVV10 the heaped cluster pulled atoms of this thin slab's middle layer off the held one, so its energy there isn't used.", "In RPBE the heaped cluster pulled atoms of this thin slab's middle layer off the held one, so its energy there isn't used."], "reacted_over_the_lowest_intact_in_PBEsol_eV": -0.52, "structures_in_PBEsol": {"surface_cell_ang": [[12.41, 0.0], [0.0, 12.41]], "flat": {"shape": "planar", "raised_atoms": 0, "distances_between_neighbours_ang": [2.59, 2.65, 2.69, 2.7, 2.72, 2.76, 2.94], "each_atom's_nearest_in_the_slab_ang": ["Ta 2.53, Ta 2.73, N 2.88", "N 2.19, Ta 2.46", "N 2.03", "N 2.03", "Ta 2.50, Ta 2.66, N 2.82"], "heights_over_the_clean_slab's_highest_atom_but_H_ang": [2.0, 1.74, 1.57, 1.56, 2.01], "largest_move_of_a_slab_atom_but_H_ang": 0.53, "bader_charge_e": -1.72, "atoms'_Hirshfeld_moments_muB": [0.0, 0.0, 0.0, 0.0, 0.0], "moment_of_the_cell_muB": 0.0, "work_function_eV": 4.07, "binding_within_the_cluster_lifted_off_and_frozen_eV": 13.27, "binding_of_that_frozen_cluster_to_the_slab_eV": 15.13, "distance_to_its_periodic_image_ang": 7.7, "atoms_from_its_middle_ang": ["Rh 0.41 0.72 0.22", "Rh 2.78 -0.55 -0.04", "Rh -1.79 2.32 -0.21", "Rh -1.89 -0.62 -0.21", "Rh 0.49 -1.87 0.23"], "nearest_slab_atoms_ang": ["N -2.56 -0.64 -2.13", "N -2.57 2.49 -2.07", "N 3.83 -0.65 -1.95", "Ta 2.12 0.92 -1.89", "Ta -0.80 0.90 -1.98", "Ta -0.84 -2.22 -1.86", "Ta 2.11 -2.16 -1.85", "Ta -0.89 4.06 -2.07", "N 0.64 -0.65 -2.30", "N 0.64 -3.81 -1.98", "N 0.70 2.53 -2.09", "Ta -4.13 0.93 -2.13", "Ta -4.07 -2.22 -2.16"]}, "heaped": {"shape": "three-dimensional", "raised_atoms": 1, "distances_between_neighbours_ang": [2.55, 2.58, 2.58, 2.59, 2.71, 2.71, 2.78, 2.82], "each_atom's_nearest_in_the_slab_ang": ["N 1.97", "N 1.99", "N 1.99", "Ta 3.45", "N 1.97"], "heights_over_the_clean_slab's_highest_atom_but_H_ang": [1.52, 1.5, 1.52, 3.19, 1.53], "largest_move_of_a_slab_atom_but_H_ang": 0.43, "bader_charge_e": -1.42, "atoms'_Hirshfeld_moments_muB": [0.0, 0.0, 0.0, 0.0, 0.0], "moment_of_the_cell_muB": 0.0, "work_function_eV": 4.03, "binding_within_the_cluster_lifted_off_and_frozen_eV": 15.25, "binding_of_that_frozen_cluster_to_the_slab_eV": 13.07, "distance_to_its_periodic_image_ang": 9.6, "atoms_from_its_middle_ang": ["Rh 1.36 1.41 -0.33", "Rh -1.28 -1.46 -0.35", "Rh -1.46 1.32 -0.34", "Rh -0.04 0.04 1.34", "Rh 1.43 -1.30 -0.33"], "nearest_slab_atoms_ang": ["N 1.50 -1.48 -2.28", "N 1.50 1.70 -2.27", "N -1.74 -1.44 -2.29", "N -1.65 1.76 -2.27", "Ta -0.07 0.09 -2.11", "Ta -0.02 -3.10 -1.98", "Ta 3.09 0.09 -2.04", "Ta -3.29 0.16 -2.14", "Ta 3.00 -3.02 -2.17", "Ta -0.03 3.30 -2.16", "Ta 2.99 3.24 -2.19", "Ta -3.22 -3.02 -2.21", "Ta -3.27 3.19 -2.20"]}, "reacted": {"shape": "three-dimensional", "distances_between_neighbours_ang": [2.55, 2.55, 2.68, 2.78, 2.78, 3.1], "each_atom's_nearest_in_the_slab_ang": ["N 1.97", "N 2.06", "N 2.06", "Ta 2.53", "N 1.97"], "heights_over_the_clean_slab's_highest_atom_but_H_ang": [1.39, 1.57, 1.57, 2.84, 1.37], "slab_bonds_parted": {"N–Ta": 3, "Ta–Ta": 1}, "largest_move_of_a_slab_atom_but_H_ang": 1.08, "bader_charge_e": -1.98, "atoms'_Hirshfeld_moments_muB": [0.0, 0.0, 0.0, 0.0, 0.0], "moment_of_the_cell_muB": 0.0, "work_function_eV": 4.15, "distance_to_its_periodic_image_ang": 8.9, "atoms_from_its_middle_ang": ["Rh -1.72 -1.35 -0.36", "Rh 1.80 1.55 -0.18", "Rh 1.80 -1.54 -0.18", "Rh -0.13 0.01 1.09", "Rh -1.74 1.33 -0.38"], "nearest_slab_atoms_ang": ["N -2.17 -1.74 -2.24", "N -2.20 1.77 -2.25", "N 1.02 1.93 -2.05", "N 1.00 -1.91 -2.04", "Ta 0.27 0.01 -1.41", "Ta 3.37 0.01 -1.43", "Ta 2.69 -3.28 -2.07", "Ta 2.71 3.28 -2.08", "Ta -3.50 0.00 -2.05", "Ta -0.61 -3.25 -2.06", "Ta -0.60 3.26 -2.07", "N 4.37 1.70 -2.00", "Ta -3.59 -3.22 -2.11", "N 4.40 -1.67 -2.01", "Ta -3.65 3.22 -2.15"]}}, "lone_adatom": {"binding_against_the_free_atom_eV": {"PBEsol": 5.24, "r²SCAN+rVV10": 4.48, "RPBE": 3.85}, "in_PBEsol": {"each_atom's_nearest_in_the_slab_ang": ["N 1.95"], "heights_over_the_clean_slab's_highest_atom_but_H_ang": [1.4], "largest_move_of_a_slab_atom_but_H_ang": 0.28, "bader_charge_e": -0.43, "atoms'_Hirshfeld_moments_muB": [0.0], "moment_of_the_cell_muB": 0.0, "work_function_eV": 3.46}}, "free_atom's_unpaired_electrons": {"PBEsol": 3.0, "r²SCAN+rVV10": 3.0, "RPBE": 3.0}, "bulk_metal_cohesive_energy_eV": {"PBEsol": 6.67, "r²SCAN+rVV10": 5.79, "RPBE": 4.99}, "clean_slab_in_PBEsol": {"work_function_eV": 3.39}, "other_runs": "Those of the lone adatom, the clean slab and the other references are in this pair's record of two atoms, and each smaller cluster's in its own.", "notes_on_the_results": {"doubts": ["With 5 Rh a learned potential gave a lower structure that came too near its periodic image, such as an endless chain, so a larger cell may hold a lower and longer shape.", "With 5 Rh a reacted structure lies lower in PBEsol, so the intact ones that the energies use are only metastable.", "The clean slab is magnetic in r²SCAN+rVV10, which may be an artefact, and the energies there include whatever of that magnetism the metal quenches."]}, "run_times": ["relaxations with a learned potential, and not DFT, 5 runs (101 atoms): 1 to 23 s each on one shared H100.", "search for a cluster's structures on the learned potential PET-MAD-S v1.6.0 (101 atoms): 620 s on 8 vCPUs (AMD EPYC).", "search for a cluster's structures on the learned potential PET-OMat-S v1.0.0 (101 atoms): 480 s on 8 vCPUs (AMD EPYC).", "PBEsol points of a first look at a cluster, in the DFT code, 12 runs (101 atoms): 246 to 449 s each on 16 vCPUs (AMD EPYC, Intel Xeon).", "PBEsol points of a first look at a cluster (first steps chosen on PET-MAD-S v1.6.0, corrected to them), in the DFT code, 9 runs (101 atoms): 243 to 367 s each on 16 vCPUs (AMD EPYC).", "PBEsol points of a first look at a cluster (first steps chosen on PET-OMat-S v1.0.0, corrected to them), in the DFT code, 9 runs (101 atoms): 212 to 560 s each on 16 vCPUs (AMD EPYC, Intel Xeon).", "PBEsol points that relax a cluster (first steps chosen on PET-OMat-S v1.0.0, corrected to them), in the DFT code, 5 runs (101 atoms): 171 to 463 s each on 8 vCPUs (AMD EPYC, Intel Xeon).", "PBEsol points that relax a cluster, in the DFT code, 2 runs (101 atoms): 265 to 425 s each on 8 vCPUs (AMD EPYC).", "PBEsol points that relax a cluster (first steps chosen on PET-MAD-S v1.6.0, corrected to them), in the DFT code, 2 runs (101 atoms): 271 to 424 s each on 8 vCPUs (AMD EPYC).", "PBEsol points that relax a cluster, with the search for lower states (first steps chosen on PET-MAD-S v1.6.0, corrected to them), in the DFT code (101 atoms): 1,111 s on 32 vCPUs (Intel Xeon).", "PBEsol points that relax a cluster, with the search for lower states, in the DFT code (101 atoms): 820 s on 32 vCPUs (AMD EPYC).", "PBEsol points that relax a cluster, with the search for lower states (first steps chosen on PET-OMat-S v1.0.0, corrected to them), in the DFT code, 2 runs (101 atoms): 665 to 711 s each on 32 vCPUs (AMD EPYC).", "r²SCAN+rVV10 points that relax a cluster, with the search for lower states (first steps chosen on PET-MAD-S v1.6.0, corrected to them), in the DFT code (101 atoms): 5,499 s on 32 vCPUs (AMD EPYC).", "RPBE points that relax a cluster, with the search for lower states (first steps chosen on PET-MAD-S v1.6.0, corrected to them), in the DFT code (101 atoms): 1,924 s on 32 vCPUs (AMD EPYC).", "PBEsol single points of a cluster lifted off its slab, with the search for lower states, in the DFT code, 2 runs (5 atoms): 81 to 111 s each on 8 vCPUs (AMD EPYC).", "r²SCAN+rVV10 points that relax a cluster, with the search for lower states (first steps chosen on PET-OMat-S v1.0.0, corrected to them), in the DFT code (101 atoms): 4,663 s on 32 vCPUs (AMD EPYC).", "r²SCAN+rVV10 points that relax a cluster, with the search for lower states, in the DFT code (101 atoms): 2,551 s on 32 vCPUs (AMD EPYC).", "RPBE points that relax a cluster, with the search for lower states (first steps chosen on PET-OMat-S v1.0.0, corrected to them), in the DFT code (101 atoms): 1,132 s on 32 vCPUs (AMD EPYC).", "RPBE points that relax a cluster, with the search for lower states, in the DFT code (101 atoms): 2,859 s on 32 vCPUs (AMD EPYC)."]}